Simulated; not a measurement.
{"formula": "FrCr3S5", "space_group": "C2/m", "property": "orbital make-up of the electronic states", "method": {"name": "r²SCAN, with Löwdin's projections of the states", "program": "our DFT code", "known_error": "In our tests on 61 crystals, our DFT code and VASP agreed within 0.05 eV on a centre and 1 point on a share nine times in ten, but another choice of orbitals often changes a share by 10 to 60% of itself, and typically moves a centre by 0.1 eV, or by 0.3 for an early metal's d and 0.7 for a metal's p."}, "notes": ["Our DFT code projects the states on free atoms' orbitals, made orthogonal by Löwdin's method, and our own script averages over energy, so counts and shares are approximate.", "A shell's centre is the mean energy of the middle 80% of its filled states, over all its element's atoms, and its marks are the means around their 10% and 90% points. Its count includes its share of the bonds, so a formally empty shell has one too.", "Energies are from the valence-band top, and states are counted down to −17 eV. A shell may have gaps between its marks, so its centre is a mean and needn't be a level. Weight in a distant band can pull a mark far out, and the centre too.", "The shares of the highest filled and the lowest empty state are means over any states that are degenerate with them. Those within 0.3 eV can differ, since a flatter band nearby can outweigh that state.", "The rest of the states lies in shells that aren't named, such as most elements' outer s, or in no orbital, as between the atoms. Most metals' empty p shells aren't projected on, so their neighbours' counts and shares take in part of that weight.", "The values leave out spin–orbit coupling.", "The remaining notes are on the crystal's structure and ground state.", "Nearly all the compounds of Fr from which the hull is built are copies of like elements' compounds, so a missing competing phase is likelier than usual.", "r²SCAN can choose the wrong magnetic order, or give one to a crystal that really has none."], "caution": "The crystal's structure or ground state is in some doubt; see the notes after the results.", "values": {"filled_shells": {"Cr 3d": {"electrons_per_atom": 4.7, "centre_eV": -2.23, "lower_mark_eV": -5.3, "upper_mark_eV": -0.8}, "S 3p": {"electrons_per_atom": 4.8, "centre_eV": -2.91, "lower_mark_eV": -4.9, "upper_mark_eV": -0.9}}, "shares_within_0.3_eV_of_the_valence_band_top_percent": {"S 3p": 64, "Cr 3d": 32, "the rest": 4}, "shares_within_0.3_eV_of_the_conduction_band_bottom_percent": {"Cr 3d": 67, "S 3p": 23, "the rest": 9}, "shares_of_the_highest_filled_state_percent": {"S 3p": 62, "Cr 3d": 34, "the rest": 4}, "shares_of_the_lowest_empty_state_percent": {"Cr 3d": 68, "S 3p": 25, "the rest": 7}, "other_spins_edge_below_the_valence_band_top_eV": 0.25, "other_spins_edge_above_the_conduction_band_bottom_eV": 0.07, "top_and_bottom_have_opposite_spins": true}, "structure": {"cell": {"a": 20.104, "b": 3.578, "c": 12.267, "beta": 122.93}, "sites": [["Fr", "4i", 0.2463, 0, 0.3423], ["Cr", "2a", 0, 0, 0], ["Cr", "2c", 0, 0, 0.5], ["Cr", "4i", 0.336, 0, 0.109], ["Cr", "4i", 0.4919, 0, 0.7385], ["S", "4i", 0.0795, 0, 0.9009], ["S", "4i", 0.0813, 0, 0.4071], ["S", "4i", 0.2396, 0, 0.884], ["S", "4i", 0.426, 0, 0.8502], ["S", "4i", 0.4257, 0, 0.349]], "relaxed_in": "r²SCAN", "starting_structure": "a guess, made by putting other elements into another crystal's structure, with its cell estimated from like compounds, by learned potentials and a fit to DFT's volumes"}, "ground_state": {"method": "r²SCAN", "program": "our DFT code", "energy_above_hull_meV_per_atom": 0, "magnetic_order": "ferrimagnetic"}, "notes_on_the_results": {"notes": ["The remaining notes are on the crystal's structure and ground state.", "Without a U, the gap in r²SCAN of a compound with moments on an open d shell can be several times too narrow."]}, "run_times": {"this_property": ["Our DFT code, r²SCAN single point with density of states (18 atoms, 7×7×7 k-mesh, 16×16×16 k-mesh for the density of states, spin-polarised): 14 min on 16 vCPUs (Intel Xeon)."]}}